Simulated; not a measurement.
{"property": "how strain changes a point defect's energies", "host": "monoclinic HfO2", "formula": "HfO2", "defect": "Sn on a site of Hf paired with W on a site of Hf", "symbol": "Sn_Hf–W_Hf", "method": "Plane-wave PAW DFT, in a supercell of 144 sites with one k-point away from Γ, Gaussian smearing of 0.01 eV and no symmetry, at 0 K and without vibrations, dispersion or spin–orbit coupling. Each charge starts from its own lowest site, structure and spin, which a search of many sites, rebonded shapes and random moves had found in r²SCAN and HSE06, without strain and with an older build. HSE06 relaxed the atoms to 0.005 eV/Å without strain, and to 0.01 at each strain of the series. DD-r²SCAN and r²SCAN each moved the atoms again, without strain. Each method has its own lattice and elastic constants, and its cutoff's middle is 510 eV in HSE06, 570 eV in DD-r²SCAN and 570 eV in r²SCAN. DD-r²SCAN is a dielectric-dependent global hybrid on r²SCAN, whose 22.0% of exact exchange is the inverse of r²SCAN's optical permittivity. Each relaxed cell was searched for lower electronic states, with an open shell's net spin held. A strained one starts from the unstrained structure and magnetic order, so another form may come lower under strain. Dipoles come from the stress less the perfect supercell's, averaged over the defect's own symmetry. Charged formation energies have Kumagai and Oba's correction, with r²SCAN's static permittivity and its slope in the strain. Their dipoles take the band edge's own slope, in place of the program's estimated offset.", "known_error": "Against measurements, and as a share of their mean size, HSE06 missed the volumes of 12 dopants in Si, Ge, GaAs and diamond by 20% on average, the pressure shifts of 16 levels in Si, Ge, GaAs and InP by 19%, and the traceless dipoles of 6 defects in Si and diamond by 26%, with every clear sign right. Most of those levels' shifts are largely the band's own. No other host was checked, and so no oxide or nitride.", "definitions": "Strain and stress are positive in tension. The conventional cell's a lies along x and its b in the plane of x and y, and tensors are listed as xx, yy, zz, yz, xz and xy. The elastic dipole is minus the formation energy's slope in the strain, with the atoms' chemical potentials fixed. The relaxation volume is that energy's slope in the pressure, where 1 Å³ is 6.24 meV/GPa. It's the crystal's change of volume at a fixed number of sites. An atom's listed neighbours are only its nearest, and may leave out bonds that are over about a tenth longer. A charged defect's values depend on where its electrons go, and have the Fermi level tied to the valence band's top unless they name the conduction band. Where a strain splits either edge, dipoles and slopes take its mean, while the series takes the highest valence state and the lowest conduction one. Under biaxial strain the crystal is a film on the named plane with a free face, and under uniaxial stress a bar along the named direction with free sides, both by linear elasticity. The values hold only for the printed form and its copies under the host's symmetry. Any form on an unlike site or along an unlike bond wasn't strained, though it can lie close in energy and have slopes of the other sign.", "notes": ["By the search it can also take the charge -3 and -2, at which it wasn't strained.", "All the methods share a supercell and k-point that needn't have the host's symmetry. Where an unpaired electron has nearly equal orbitals to choose from, that can pick one or turn the dipole."], "host_crystal": {"space_group": "P2_1/c", "a_b_c_Å": {"HSE06": [5.127, 5.174, 5.302], "DD-r²SCAN": [5.102, 5.164, 5.274], "r²SCAN": [5.113, 5.182, 5.295]}, "β_in_HSE06_degrees": 99.6, "volume_per_atom_Å3": {"HSE06": 11.56, "DD-r²SCAN": 11.42, "r²SCAN": 11.53}, "bulk_modulus_GPa": {"HSE06": 209, "DD-r²SCAN": 202, "r²SCAN": 195}, "elastic_constants_in_HSE06_GPa": {"C11": 358, "C12": 180, "C13": 107, "C15": 45, "C22": 421, "C23": 174, "C25": -9, "C33": 305, "C35": 2, "C44": 97, "C46": -11, "C55": 101, "C66": 141}, "band_gap_eV": {"HSE06": 5.72, "DD-r²SCAN": 6.59, "r²SCAN": 4.59}, "gap_under_pressure_meV_per_GPa": {"HSE06": 0.4, "DD-r²SCAN": 7.8, "r²SCAN": 5.4}, "dipole_to_add_per_unit_charge_for_the_conduction_band_in_HSE06_eV": [0.9, 1.7, -2.1, 0.0, -2.7, 0.0]}, "states": [{"charge": 2, "net_spin_μB": 0, "structure_in_HSE06": {"point_group_within_0.1_Å": "1", "in_words": "One Sn has 6 O at 2.00 to 2.15 Å, and lies 0.15 Å from a site of Hf, which in the perfect crystal has 7 neighbours at a mean 2.15 Å. One W has 7 O at 1.85 to 2.24 Å, and lies on a site of Hf, which in the perfect crystal has 7 neighbours at a mean 2.15 Å. The host's other largest moves are O by 0.32 Å.", "nearest_atoms_Å": ["Sn -0.19 -1.09 1.38", "W 0.19 1.10 -1.38", "O 1.32 -0.22 -2.02", "O 1.73 2.17 -1.06", "O -1.34 0.24 -0.62", "O -0.40 2.48 -2.62", "O 1.53 -2.10 1.58", "O 0.82 0.47 0.44", "O -0.92 -2.33 -0.11", "O 0.56 -0.32 3.15", "O -1.76 0.06 2.14", "O -1.31 -2.56 2.48", "O -0.85 0.12 -3.00", "O -0.84 2.67 -0.15"]}, "Bader_charges_and_volumes_in_HSE06": "Sn +2.62 e and 9.8 Å³; W +3.23 e and 8.6 Å³; the perfect host's Hf +2.77 e and 9.8 Å³; the perfect host's O -1.39 e and 12.5 Å³", "elastic_dipole_eV": {"HSE06": [-11.2, -6.3, 3.2, 0.5, 2.9, -1.0], "DD-r²SCAN": [-12.7, -7.1, 0.8, 0.4, 3.1, -1.0], "r²SCAN": [-10.6, -5.3, 1.9, 0.6, 2.9, -0.9]}, "relaxation_volume_Å3": {"HSE06": -3.3, "DD-r²SCAN": -4.8, "r²SCAN": -3.7}, "relaxation_volume_with_the_Fermi_level_at_the_conduction_band_Å3": {"HSE06": -3.2, "DD-r²SCAN": -2.3, "r²SCAN": -1.9}, "slopes_of_the_formation_energy": {"meV_per_%_of_biaxial_strain": {"(0 0 1)": {"HSE06": 214, "DD-r²SCAN": 214, "r²SCAN": 185}}, "meV_per_%_of_strain_under_uniaxial_stress": {"[1 0 0]": {"HSE06": 106, "DD-r²SCAN": 115, "r²SCAN": 101}}}}, {"charge": 1, "net_spin_μB": 1, "structure_in_HSE06": {"point_group_within_0.04_Å": "1", "in_words": "One Sn has 6 O at 2.01 to 2.17 Å, and lies on a site of Hf, which in the perfect crystal has 7 neighbours at a mean 2.15 Å. One W has 7 O at 1.92 to 2.21 Å, and lies on a site of Hf, which in the perfect crystal has 7 neighbours at a mean 2.15 Å. The largest moments, in μB, are 0.76 on W.", "nearest_atoms_Å": ["Sn 0.92 0.18 1.57", "W -0.92 -0.18 -1.57", "O -2.02 -1.59 -0.86", "O -2.53 0.92 -1.85", "O -0.43 1.30 -0.31", "O 2.62 -0.86 1.80", "O 1.97 1.71 0.74", "O -1.62 -0.81 -3.37", "O 0.58 -1.26 -2.47", "O 0.19 -1.10 0.07", "O -0.65 1.33 2.40", "O 1.65 0.91 3.40", "O -0.19 -1.30 2.68", "O 0.15 1.31 -2.79"]}, "Bader_charges_and_volumes_in_HSE06": "Sn +2.62 e and 9.8 Å³; W +2.89 e and 9.7 Å³", "elastic_dipole_eV": {"HSE06": [-8.4, -8.5, -0.5, -1.3, 1.7, -4.1], "DD-r²SCAN": [-9.2, -9.0, -1.5, -1.3, 1.6, -4.2], "r²SCAN": [-7.7, -7.3, -0.9, -1.1, 1.3, -3.8]}, "relaxation_volume_Å3": {"HSE06": -3.8, "DD-r²SCAN": -4.4, "r²SCAN": -3.7}, "relaxation_volume_with_the_Fermi_level_at_the_conduction_band_Å3": {"HSE06": -3.8, "DD-r²SCAN": -3.1, "r²SCAN": -2.8}, "slopes_of_the_formation_energy": {"meV_per_%_of_biaxial_strain": {"(0 0 1)": {"HSE06": 170, "DD-r²SCAN": 172, "r²SCAN": 145}}, "meV_per_%_of_strain_under_uniaxial_stress": {"[1 0 0]": {"HSE06": 58, "DD-r²SCAN": 62, "r²SCAN": 54}}}}, {"charge": 0, "net_spin_μB": 2, "structure_in_HSE06": {"point_group_within_0.04_Å": "1", "in_words": "One Sn has 6 O at 2.03 to 2.21 Å and 1 O at 2.36 Å, and lies on a site of Hf, which in the perfect crystal has 7 neighbours at a mean 2.15 Å. One W has 7 O at 2.02 to 2.19 Å, and lies on a site of Hf, which in the perfect crystal has 7 neighbours at a mean 2.15 Å. The largest moments, in μB, are 1.52 on W.", "nearest_atoms_Å": ["Sn 0.24 -1.08 -1.29", "W -0.24 1.09 1.29", "O 1.43 2.18 1.54", "O 1.95 -2.16 -1.04", "O 1.38 0.41 -2.10", "O 0.98 -0.37 0.54", "O 0.51 0.41 3.08", "O -0.43 -2.48 -2.73", "O -1.81 -0.01 2.24", "O -0.85 2.55 -0.15", "O -1.31 0.07 -0.33", "O -1.29 2.62 2.45", "O -0.87 -2.60 -0.14", "O -0.95 0.01 -3.01"]}, "Bader_charges_and_volumes_in_HSE06": "Sn +2.61 e and 9.8 Å³; W +2.50 e and 11.2 Å³", "elastic_dipole_eV": {"HSE06": [-3.8, -6.1, -2.9, -1.0, -0.4, -1.1], "DD-r²SCAN": [-3.7, -6.4, -2.7, -0.9, -0.5, -1.2], "r²SCAN": [-2.8, -5.0, -2.0, -0.8, -0.6, -0.9]}, "relaxation_volume_Å3": {"HSE06": -2.8, "DD-r²SCAN": -2.5, "r²SCAN": -2.0}, "slopes_of_the_formation_energy": {"meV_per_%_of_biaxial_strain": {"(0 0 1)": {"HSE06": 71, "DD-r²SCAN": 74, "r²SCAN": 57}}, "meV_per_%_of_strain_under_uniaxial_stress": {"[1 0 0]": {"HSE06": 9, "DD-r²SCAN": 7, "r²SCAN": 3}}}}], "levels": [{"transition": "(+2/+1)", "notes": ["These charges' lowest forms are different centres, on unlike sites, along unlike axes or with their parts exchanged. So this level and its shifts hold only if the defect can move from one to the other."], "above_the_valence_band_eV": {"HSE06": 2.93, "DD-r²SCAN": 3.27, "r²SCAN": 2.34}, "growth_of_its_distance_from_the_valence_band_meV_per_GPa": {"HSE06": -3, "DD-r²SCAN": 3, "r²SCAN": 0}, "growth_of_its_distance_from_the_conduction_band_meV_per_GPa": {"HSE06": 4, "DD-r²SCAN": 5, "r²SCAN": 5}}, {"transition": "(+1/0)", "notes": ["These charges' lowest forms are different centres, on unlike sites, along unlike axes or with their parts exchanged. So this level and its shifts hold only if the defect can move from one to the other."], "above_the_valence_band_eV": {"HSE06": 3.53, "DD-r²SCAN": 3.86, "r²SCAN": 2.83}, "growth_of_its_distance_from_the_valence_band_meV_per_GPa": {"HSE06": 7, "DD-r²SCAN": 12, "r²SCAN": 11}, "growth_of_its_distance_from_the_conduction_band_meV_per_GPa": {"HSE06": -6, "DD-r²SCAN": -4, "r²SCAN": -5}}], "agreement_of_the_methods": "Each of the defect's volumes and slopes has 3 methods. Of the 14 that aren't close to zero, they agree on every sign, and their range is a median 27% of the largest size. They agree on the order of the charges' volumes.", "series_in_HSE06": {"hydrostatic_pressure": {"volume_change_%": [-1.5, 0.0, 1.5], "pressure_GPa": [3.05, 0.0, -3.16], "band_gap_eV": [5.732, 5.718, 5.723], "charge_+2": {"change_in_formation_energy_meV": [-79, 0, 39], "the_same_at_the_conduction_band_meV": [-51, 0, 48], "mean_distance_from_Sn_to_its_6_nearest_O_Å": [2.074, 2.08, 2.086], "mean_distance_from_W_to_its_5_nearest_O_Å": [1.93, 1.929, 1.927]}, "charge_+1": {"change_in_formation_energy_meV": [-81, 0, 64], "the_same_at_the_conduction_band_meV": [-67, 0, 69], "mean_distance_from_Sn_to_its_6_nearest_O_Å": [2.083, 2.087, 2.093], "mean_distance_from_W_to_its_5_nearest_O_Å": [1.993, 1.995, 1.997]}, "charge_0": {"change_in_formation_energy_meV": [-51, 0, 55], "mean_distance_from_Sn_to_its_6_nearest_O_Å": [2.103, 2.109, 2.116], "mean_distance_from_W_to_its_7_nearest_O_Å": [2.1, 2.109, 2.119]}, "(+2/+1)_between_different_centres_above_the_valence_band_eV": [2.932, 2.934, 2.959], "(+1/0)_between_different_centres_above_the_valence_band_eV": [3.559, 3.529, 3.52]}, "biaxial_strain_on_(0 0 1)": {"strain_%": [-2.0, -1.0, 0.0, 1.0, 2.0], "stress_GPa": [-8.91, -4.41, 0.0, 4.24, 8.28], "volume_change_per_unit_strain": 1.08, "band_gap_eV": [5.882, 5.782, 5.718, 5.67, 5.63], "rise_of_the_valence_top_beyond_its_mean_slope_meV": [-37, -8, 0, -7, -28], "charge_+2": {"change_in_formation_energy_meV": [-541, -238, 0, 183, 309], "the_same_at_the_conduction_band_meV": [-213, -111, 0, 86, 132], "mean_distance_from_Sn_to_its_6_nearest_O_Å": [2.06, 2.07, 2.08, 2.089, 2.098], "mean_distance_from_W_to_its_5_nearest_O_Å": [1.918, 1.924, 1.929, 1.932, 1.933]}, "charge_+1": {"change_in_formation_energy_meV": [-409, -186, 0, 153, 276], "the_same_at_the_conduction_band_meV": [-245, -122, 0, 105, 188], "mean_distance_from_Sn_to_its_6_nearest_O_Å": [2.064, 2.076, 2.087, 2.1, 2.113], "mean_distance_from_W_to_its_5_nearest_O_Å": [1.977, 1.986, 1.995, 2.003, 2.01]}, "charge_0": {"change_in_formation_energy_meV": [-174, -79, 0, 64, 115], "mean_distance_from_Sn_to_its_6_nearest_O_Å": [2.083, 2.096, 2.109, 2.122, 2.136], "mean_distance_from_W_to_its_7_nearest_O_Å": [2.096, 2.102, 2.109, 2.116, 2.124]}, "(+2/+1)_between_different_centres_above_the_valence_band_eV": [3.066, 2.987, 2.934, 2.904, 2.901], "(+1/0)_between_different_centres_above_the_valence_band_eV": [3.763, 3.636, 3.529, 3.44, 3.368]}, "uniaxial_stress_along_[1 0 0]": {"strain_%": [-1.0, 0.0, 1.0], "stress_GPa": [-2.48, 0.0, 2.59], "volume_change_per_unit_strain": 0.49, "band_gap_eV": [5.737, 5.718, 5.7], "charge_+2": {"change_in_formation_energy_meV": [-104, 0, 100], "the_same_at_the_conduction_band_meV": [-66, 0, 63], "mean_distance_from_Sn_to_its_6_nearest_O_Å": [2.078, 2.08, 2.082], "mean_distance_from_W_to_its_5_nearest_O_Å": [1.928, 1.929, 1.929]}, "charge_+1": {"change_in_formation_energy_meV": [-57, 0, 56], "the_same_at_the_conduction_band_meV": [-39, 0, 38], "mean_distance_from_Sn_to_its_6_nearest_O_Å": [2.087, 2.087, 2.088], "mean_distance_from_W_to_its_5_nearest_O_Å": [1.994, 1.995, 1.996]}, "charge_0": {"change_in_formation_energy_meV": [-8, 0, 10], "mean_distance_from_Sn_to_its_6_nearest_O_Å": [2.107, 2.109, 2.111], "mean_distance_from_W_to_its_7_nearest_O_Å": [2.107, 2.109, 2.111]}, "(+2/+1)_between_different_centres_above_the_valence_band_eV": [2.98, 2.934, 2.89], "(+1/0)_between_different_centres_above_the_valence_band_eV": [3.578, 3.529, 3.483]}}, "run_times": ["HSE06 relaxation and search for lower states of the perfect supercell, in the DFT code (144 atoms): 42 s on one H200.", "HSE06 relaxation and search for lower states, in the DFT code, 3 runs (144 atoms): 39 to 52 s each on one H100.", "HSE06 relaxations and searches for lower states under strain of the perfect supercell, in the DFT code, 2 runs (144 atoms): 76 to 92 s each on one H200.", "HSE06 relaxations and searches for lower states under strain of the perfect supercell, in the DFT code (144 atoms): 138 s on one H100.", "HSE06 relaxations and searches for lower states under strain, in the DFT code, 3 runs (144 atoms): 247 to 381 s each on one H100.", "DD-r²SCAN relaxation and search for lower states of the perfect supercell, in the DFT code (144 atoms): 56 s on one H200.", "DD-r²SCAN relaxation and search for lower states, in the DFT code, 3 runs (144 atoms): 52 to 71 s each on one H100.", "r²SCAN relaxation and search for lower states of the perfect supercell, in the DFT code (144 atoms): 178 s on 16 vCPUs (AMD EPYC).", "r²SCAN relaxation and search for lower states, in the DFT code, 3 runs (144 atoms): 243 to 469 s each on 16 vCPUs (AMD EPYC 9755, Intel Xeon 6975P-C)."]}